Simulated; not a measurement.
{"film": "amorphous In–Hf oxide (In:Hf = 5:1)", "defect": "an oxygen vacancy", "series": "Oxygen vacancies in amorphous In–Hf oxide (In:Hf = 5:1), from site to site", "method": "Plane-wave PAW DFT in our DFT code, at the one k-point (¼, ¼, ¼) and at the film's own fixed lattice. r²SCAN found the structures, with the middle of a smooth cutoff at 330 eV in the searches and then at 540 eV. HSE06, DD-PBE0 and HISS are single points at those structures, at 510 eV. DD-PBE0 has 1/ε∞ = 0.243 of exact exchange, by the film's calculated ε∞, and HISS is a double range-separated hybrid. An even number of electrons was relaxed without spin, and then tested for a lower magnetic state in r²SCAN, but in the hybrids only at saddles with a narrow gap. \"HSE06, relaxed\" is no single point, but has each structure converged again in HSE06. At each charge DFT relaxed starting structures about the site, and for a full shell that stayed there a learned potential proposed more. The lowest form at the site was taken, which needn't be the lowest in the cell. Where hops were searched, it then settled, step by step, into any lower minimum that it reaches with its electrons kept, either over less than 0.2 eV or, if that minimum is no hop away, by a way no higher than its lowest hop. Values are for the settled form unless they say otherwise. A vacancy lies at that O site of the perfect film which is left over when all O are matched to those by the least movement, so it can move while trapped electrons stay on some of the same metals. An ionised one often settles at another site, and its main level then includes that move. Annealing, which wasn't done, would let an ionised one find lower sites and the glass close up further about it, and so raise its levels. Where no other start held two electrons, some moved metals or an O by 1 to 3 Å to make room for them, and how fast such a form arises is unknown. A hop moves an O or H by over 1.5 Å to another site, or changes what an H is bonded to. It keeps any trapped electrons at every minimum and saddle on its way, and in r²SCAN has a barrier back of at least 0.15 eV. Its barrier is r²SCAN's highest saddle over the start, with no zero-point energy or correction for images. Where it has several, those within 0.1 eV of that one were tested too, and some lower ones, as where its prefactor is large. Its rate adds the waiting time over any of them that lengthens the wait by a quarter or more in some method. An untested one may still be the slowest. A rate is along that one way, and counts no time in any minimum but the start. A hop's end may fall further. A single hop may be undone, so these aren't the activation energies of diffusion. Climbing-image nudged elastic bands (NEBs) ran towards the likeliest neighbouring minima. A saddle was sought at each hump, and any that converged was relaxed down both sides, until saddles, or NEBs with no hump, joined the two ends, or a few rounds had run. The lowest hops found are given, with each sort of end in turn. Rates are from harmonic transition-state theory with quantum modes and no thermal expansion, times Skodje and Truhlar's tunnelling factor for a parabolic barrier. A prefactor is one saddle's rate divided by exp(−barrier/kT), so it includes the zero-point energy, which the barrier leaves out. Every method's rate has r²SCAN's prefactor, in which any other mode within 15 cm⁻¹ of zero counts as 15. The modes are the whole cell's, at the lower cutoff. Structures and charges are r²SCAN's. A metal counts as bonded to O and to H within 2.65 and 2.45 Å for In and 2.75 and 2.45 Å for Hf. A bond to O is broken or made if it passes that by 0.15 Å on both sides. Coordinates are in Å from the O, the vacant site, the H or the middle of two H.", "film's_making": "The film is modelled by 6 cubic and periodic cells of 155 atoms, with no surface and no hydrogen of their own. They're fully oxidised (In at +3, Hf at +4), so no cation dopes them, and they have no carriers. A learned potential cooled each from a melt, at 30 K/ps from 1,900 to 700 K, at no pressure. Its cations began mixed at random, and cells so small can't show whether they would separate. 5 more of this film's cells were dropped for beginning to crystallise. r²SCAN relaxed the cells to zero pressure, though a cube keeps a shear stress, mostly of 1 to 2 GPa, and aged them: it put a vacancy (neutral, and +2) or a proton at each O, or a hydride beside each metal atom, relaxed, undid that and relaxed again, and kept forms that were over 0.04 eV lower with no O–O or metal–metal bond. A wider search can still find lower ones. A sputtered or ALD film isn't made so, and its structure may differ.", "known_errors": "A random sample of defects was repeated, across some tens of amorphous oxides of In or Sn with various other cations. At the same structures, 55 r²SCAN barriers differed in VASP by 0.04 eV (root mean square; 5% of their mean). Against the RPA at the same structures, 227 barriers differed by 14% of their mean in r²SCAN, 8% in HSE06, 7% in DD-PBE0 and 18% in HISS (root mean squares). On average r²SCAN's were 7% lower, and HISS's 7% higher. The following tests are of the same methods in amorphous In–Ga–Zn oxides, and not in this film. At 34 sites r²SCAN's search was repeated with twice the effort and another seed. Of their 50 lowest barriers, 37 stayed within 0.05 eV. The rest moved by a median of 24%, and three several-fold, mostly as the defect began in another form. At the full cutoff and with opposite finite differences, 12 hops' r²SCAN prefactors moved by 0.08 of a decade (root mean square; 20%), but the harmonic approximation itself wasn't tested. Converged again in cells eight times as large, in r²SCAN at the lower cutoff, 61 barriers moved by 0.10 eV (root mean square; 12% of their mean), and most where the defect rearranges the film widely. Nine more had saddles whose filled level lay over r²SCAN's conduction edge or within 0.3 eV of it, and at least four of those ionised. Even with their electrons kept at the defect, the nine fell by 25% on average (17% in HSE06 at those structures), and two by over 75%. ", "lab_check": "Nothing that this method gives for defects in this film has been checked against measurements. Against six measured amorphous oxides with Sn or Mg, HSE06's gaps were on average 31% too narrow, and HISS's and DD-PBE0's 12 and 15% off (root mean squares). What follows is of the same method in oxides of In, Ga and Zn alone. We found no measured barrier or rate that is known to be this defect's, so these values are unchecked. Models of films' anneals and transistors' drift that were built on like calculations have missed their tests against measurements.", "cell": {"atoms": "In50 Hf10 O95", "side_Å": 12.53, "film's_density_g/cm³": 7.47}, "site": "cell 6, site 79 (In3Hf), an O that was chosen at random, apart from its cell's others", "charges": [{"charge": "+2", "start": {"vacant_O_site_in_the_perfect_film": {"its_metals_(and_how_many_O_each_has)": "Hf at 2.09 Å (6 O), In at 2.11 Å (6 O), In at 2.27 Å (6 O), In at 2.30 Å (6 O)", "Bader_charge_e": -1.33, "electron's_potential_energy_over_the_mean_at_O_eV": -0.3}}, "search": "13 relaxations at neighbouring places, 25 NEBs and 26 saddles", "hops": [{"hop": "the vacancy moves", "saddles_on_the_way": 3, "film's_change": {"furthest_move": "O by 1.91 Å", "move_over_0.5_Å": "11 O, 1 Hf and 3 In", "bonds_broken": "7 In–O and 3 Hf–O", "bonds_made": "11 In–O and 2 Hf–O"}, "saddle": {"its_unstable_mode_moves_most": "O", "moving_O's_metals": "In at 2.16 Å (6 O), In at 2.17 Å (5 O), In at 2.23 Å (6 O)", "atoms_within_3.5_Å_of_the_moving_O_xyz": "O 0.00 0.00 0.00; In 2.04 -0.47 0.53; In -1.07 1.49 1.15; In -1.19 -1.87 0.21; O 1.10 -2.44 0.65; O -2.66 -0.60 -0.75; Hf 1.11 -0.26 -2.73; In 1.28 2.64 -0.60; O 2.33 -1.24 -1.43; O -1.00 -0.18 -2.90; O -0.97 0.39 2.89; O 2.64 1.53 0.50; O -0.70 2.37 -2.02; O -2.74 1.81 -0.06; O -0.31 3.24 0.49; Hf -2.36 1.05 -2.11", "imaginary_wavenumber_cm⁻¹": 56}, "end": {"metals_about_the_emptied_site": "In4"}, "end_over_the_start_eV": {"r²SCAN": -0.48, "HSE06": -0.51, "DD-PBE0": -0.51, "HISS": -0.56, "HSE06, relaxed": -0.54}, "barrier_eV": {"r²SCAN": 0.34, "HSE06": 0.15, "DD-PBE0": 0.16, "HISS": -0.02, "HSE06, relaxed": 0.08}, "barrier's_range_across_methods": {"eV": 0.37, "percent_of_their_mean": 258}, "zero-point_change_eV": 0.07, "other_saddles_that_slow_it": [{"over_r²SCAN's_highest_eV": {"r²SCAN": -0.03, "HSE06": -0.08, "DD-PBE0": -0.07, "HISS": -0.12}, "imaginary_wavenumber_cm⁻¹": 41, "zero-point_change_eV": 0.09, "prefactor_THz": {"100 °C": 0.017, "250 °C": 0.025, "400 °C": 0.029}}, {"over_r²SCAN's_highest_eV": {"r²SCAN": -0.24, "HSE06": 0.01, "DD-PBE0": -0.01, "HISS": 0.26}, "imaginary_wavenumber_cm⁻¹": 65, "zero-point_change_eV": -0.02, "prefactor_THz": {"100 °C": 4.7, "250 °C": 4.4, "400 °C": 4.3}}], "rates": {"100 °C": {"prefactor_THz": 0.15, "log10_of_the_rate_per_second": {"r²SCAN": 5.9, "HSE06": 8.9, "DD-PBE0": 8.6, "HISS": 9.5, "HSE06, relaxed": 9.8}, "range_in_decades": 3.9}, "250 °C": {"prefactor_THz": 0.21, "log10_of_the_rate_per_second": {"r²SCAN": 7.3, "HSE06": 9.5, "DD-PBE0": 9.3, "HISS": 10.3}, "range_in_decades": 3.0}, "400 °C": {"prefactor_THz": 0.24, "log10_of_the_rate_per_second": {"r²SCAN": 8.1, "HSE06": 9.8, "DD-PBE0": 9.6, "HISS": 10.7}, "range_in_decades": 2.7}}, "notes": ["No rate is given where the highest saddle counted, with its zero-point energy, is under 2kT, or where it would pass kT/h, as the theory then fails.", "Its rates count the other saddles given too, while the barrier and the prefactor beside them are those of r²SCAN's highest alone. A height over it is from single points at both saddles, as the search left them, with spin tested only at a narrow gap. Relaxed HSE06 takes HSE06's."]}, {"hop": "the vacancy moves", "saddles_on_the_way": 3, "at_the_highest": "a rearrangement on the way", "film's_change": {"furthest_move": "O by 2.51 Å", "move_over_0.5_Å": "14 O, 4 In and 2 Hf", "bonds_broken": "14 In–O and 3 Hf–O", "bonds_made": "15 In–O and 2 Hf–O"}, "saddle": {"its_unstable_mode_moves_most": "In", "moving_O's_metals": "In at 2.09 Å (5 O), In at 2.11 Å (6 O), In at 2.20 Å (6 O)", "atoms_within_3.5_Å_of_the_moving_O_xyz": "O 0.00 0.00 0.00; In -0.94 1.86 0.22; In -0.96 -1.58 -1.02; In 0.79 -0.28 2.03; O 1.47 -1.96 -1.00; O -0.86 1.09 2.34; In 2.58 -0.10 -1.28; O -2.22 -0.22 -2.11; O 2.44 1.80 -0.66; O -0.84 -1.91 2.52; O 2.72 0.66 1.76; O -3.11 -1.14 0.21; In -2.49 -0.64 2.22; O -2.44 2.13 -1.26", "imaginary_wavenumber_cm⁻¹": 58}, "end": {"metals_about_the_emptied_site": "In3"}, "end_over_the_start_eV": {"r²SCAN": -0.97, "HSE06": -1.25, "DD-PBE0": -1.22, "HISS": -1.62, "HSE06, relaxed": -1.25}, "barrier_eV": {"r²SCAN": 0.41, "HSE06": 0.39, "DD-PBE0": 0.4, "HISS": 0.42, "HSE06, relaxed": 0.38}, "barrier's_range_across_methods": {"eV": 0.04, "percent_of_their_mean": 10}, "zero-point_change_eV": 0.01, "other_saddles_that_slow_it": [{"over_r²SCAN's_highest_eV": {"r²SCAN": -0.02, "HSE06": -0.06, "DD-PBE0": -0.05, "HISS": -0.13}, "imaginary_wavenumber_cm⁻¹": 64, "zero-point_change_eV": 0.03, "prefactor_THz": {"100 °C": 0.32, "250 °C": 0.37, "400 °C": 0.39}}], "rates": {"100 °C": {"prefactor_THz": 0.59, "log10_of_the_rate_per_second": {"r²SCAN": 5.9, "HSE06": 6.3, "DD-PBE0": 6.2, "HISS": 6.0, "HSE06, relaxed": 6.5}, "range_in_decades": 0.6}, "250 °C": {"prefactor_THz": 0.63, "log10_of_the_rate_per_second": {"r²SCAN": 7.5, "HSE06": 7.8, "DD-PBE0": 7.8, "HISS": 7.7, "HSE06, relaxed": 7.9}, "range_in_decades": 0.4}, "400 °C": {"prefactor_THz": 0.64, "log10_of_the_rate_per_second": {"r²SCAN": 8.4, "HSE06": 8.6, "DD-PBE0": 8.6, "HISS": 8.6, "HSE06, relaxed": 8.7}, "range_in_decades": 0.4}}, "notes": ["Its rates count the other saddle given too, while the barrier and the prefactor beside them are those of r²SCAN's highest alone. A height over it is from single points at both saddles, as the search left them, with spin tested only at a narrow gap. Relaxed HSE06 takes HSE06's."]}, {"hop": "the vacancy moves", "saddles_on_the_way": 4, "at_the_highest": "a rearrangement on the way", "film's_change": {"furthest_move": "O by 1.67 Å", "move_over_0.5_Å": "13 O, 1 Hf and 3 In", "bonds_broken": "7 In–O and 4 Hf–O", "bonds_made": "9 In–O and 2 Hf–O"}, "saddle": {"its_unstable_mode_moves_most": "O", "moving_O's_metals": "Hf at 1.98 Å (7 O), In at 2.12 Å (6 O), Hf at 2.18 Å (7 O)", "atoms_within_3.5_Å_of_the_moving_O_xyz": "O 0.00 0.00 0.00; Hf -1.13 1.25 1.03; In -0.47 -2.05 -0.32; Hf 2.14 0.18 0.38; O 1.71 -1.66 -0.32; O 0.88 1.95 1.15; In 0.43 0.62 -2.59; O -0.67 -1.23 -2.36; O 2.10 1.09 -1.47; O -2.30 1.15 -1.16; O -1.51 -0.33 2.36; O -2.65 -1.66 0.11; O -0.72 -2.80 1.70", "imaginary_wavenumber_cm⁻¹": 58}, "end": {"metals_about_the_emptied_site": "In3Hf"}, "end_over_the_start_eV": {"r²SCAN": 0.13, "HSE06": -0.01, "DD-PBE0": 0.0, "HISS": -0.13, "HSE06, relaxed": -0.05}, "barrier_eV": {"r²SCAN": 0.44, "HSE06": 0.2, "DD-PBE0": 0.23, "HISS": 0.0, "HSE06, relaxed": 0.19}, "barrier's_range_across_methods": {"eV": 0.44, "percent_of_their_mean": 206}, "zero-point_change_eV": 0.1, "other_saddles_that_slow_it": [{"over_r²SCAN's_highest_eV": {"r²SCAN": -0.04, "HSE06": -0.05, "DD-PBE0": -0.05, "HISS": -0.08}, "imaginary_wavenumber_cm⁻¹": 80, "zero-point_change_eV": 0.11, "prefactor_THz": {"100 °C": 0.019, "250 °C": 0.03, "400 °C": 0.036}}, {"over_r²SCAN's_highest_eV": {"r²SCAN": -0.34, "HSE06": -0.05, "DD-PBE0": -0.07, "HISS": 0.23}, "imaginary_wavenumber_cm⁻¹": 65, "zero-point_change_eV": -0.02, "prefactor_THz": {"100 °C": 4.7, "250 °C": 4.4, "400 °C": 4.3}}], "rates": {"100 °C": {"prefactor_THz": 0.02, "log10_of_the_rate_per_second": {"r²SCAN": 4.3, "HSE06": 7.5, "DD-PBE0": 7.2, "HISS": 9.5, "HSE06, relaxed": 7.6}, "range_in_decades": 5.2}, "250 °C": {"prefactor_THz": 0.031, "log10_of_the_rate_per_second": {"r²SCAN": 6.1, "HSE06": 8.4, "DD-PBE0": 8.2, "HISS": 10.1, "HSE06, relaxed": 8.5}, "range_in_decades": 4.0}, "400 °C": {"prefactor_THz": 0.037, "log10_of_the_rate_per_second": {"r²SCAN": 7.1, "HSE06": 8.9, "DD-PBE0": 8.7, "HISS": 10.3, "HSE06, relaxed": 9.0}, "range_in_decades": 3.2}}, "notes": ["Its rates count the other saddles given too, while the barrier and the prefactor beside them are those of r²SCAN's highest alone. A height over it is from single points at both saddles, as the search left them, with spin tested only at a narrow gap. Relaxed HSE06 takes HSE06's."]}]}, {"charge": "0", "start": {"vacant_O_site_in_the_perfect_film": {"its_metals_(and_how_many_O_each_has)": "Hf at 2.09 Å (6 O), In at 2.11 Å (6 O), In at 2.27 Å (6 O), In at 2.30 Å (6 O)", "Bader_charge_e": -1.33, "electron's_potential_energy_over_the_mean_at_O_eV": -0.3}, "trapped_electrons": {"of_the_highest_filled_level": "In with 4 O has 22% (and gains 0.72 e), In with 5 O has 8% (and gains 0.24 e)", "closest_of_those_metals": "In–In at 2.89 Å, against 3.23 in the perfect film"}}, "search": "14 relaxations at neighbouring places, 12 NEBs and 13 saddles", "ionising": "It can give electrons to the conduction band. In r²SCAN the lowest such way found has its top 0.05 eV over the start. That is only an upper bound, and has no rate, since the band lies well over its true edge at this k-point.", "hops": "None with a converged saddle and its electrons trapped all the way was found within about 3.5 eV, which doesn't show that there is none.", "notes": ["The search went on past any minimum in which its electrons stayed on the same two metals, or in the same lone pair of a Sn, Sb or Ge, and counted that as its own site."]}], "note_on_the_runs": "A run of rough relaxations has up to four, with the time of all and the steps of the longest.", "run_times": ["rough r²SCAN relaxations of a search, in our DFT code, 8 runs (154 atoms): 248 to 1,065 s each on 4 vCPUs (AMD EPYC, Intel Xeon).", "rough r²SCAN bands, with their saddles and descents, in our DFT code, 37 runs (154 atoms): 241 to 3,623 s each on 4 vCPUs (AMD EPYC, Intel Xeon).", "r²SCAN saddle search and single point, in our DFT code, 4 runs (154 atoms): 265 to 1,497 s each on 8 vCPUs (AMD EPYC, Intel Xeon).", "single points in HSE06, DD-PBE0, HISS, with the search for lower states, in our DFT code, 6 runs (154 atoms): 44 to 55 s each on one H100.", "HSE06 saddle search and single point, in our DFT code, 3 runs (154 atoms): 34 to 64 s each on one H100.", "r²SCAN relaxation and single point, in our DFT code, 3 runs (154 atoms): 365 to 535 s each on 8 vCPUs (AMD EPYC, Intel Xeon).", "HSE06 relaxation and single point, in our DFT code, 3 runs (154 atoms): 22 to 27 s each on one H100.", "the whole cell's rough r²SCAN force constants, by finite differences, in our DFT code, 8 runs (154 atoms): 163 to 212 s each on one H100.", "single points in r²SCAN, HSE06, DD-PBE0, HISS, with the search for lower states, in our DFT code, 7 runs (154 atoms): 44 to 59 s each on one H100."]}